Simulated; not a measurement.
{"formula": "Na2MoF8", "space_group": "P1", "property": "effective masses", "method": {"name": "r²SCAN without spin–orbit coupling or phonons, as the bare bands' conductivity masses, averaged over each edge's carriers at 300 K", "program": "The DFT code and BoltzTraP2 26.3.1"}, "notes": ["A carrier's mass is the harmonic mean over directions.", "The distance to the next band is the least at one k-point, among the states within 0.1 eV of the edge.", "A density-of-states mass gives the effective density of states at 300 K, and can lie under the conductivity mass where a band isn't parabolic.", "Values are capped at 50 mₑ. A heavier mass is only rough, and the interpolation's noise can make it far too light.", "Coordinates of k are in the reciprocal axes of the conventional cell.", "The remaining notes are on the crystal's structure and ground state.", "The gap of a halide in r²SCAN is typically 25 to 35% too narrow, by our tests."], "caution": "Some of these results are doubtful; see the notes after them.", "values": {"electron_mass_mₑ": 11, "electron_masses_by_direction_mₑ": {"at 10° from a": 6.4, "at 18° from b": 10, "at 3° from the normal to the ab plane": "over 50"}, "electron_density_of_states_mass_mₑ": 9.6, "effective_density_of_conduction_states_at_300_K_per_cm3": 7.5e+20, "conduction_bottom_at": "zone-boundary point k = (0, 0, 0.5)", "distance_to_the_next_conduction_band_eV": 1.77, "hole_mass_mₑ": "over 50", "hole_masses_by_direction_mₑ": {"at 18° from c": 31, "at 16° from [1−10]": "over 50", "at 26° from the normal to the bc plane": "over 50"}, "hole_density_of_states_mass_mₑ": 32, "effective_density_of_valence_states_at_300_K_per_cm3": 4.6e+21, "valence_top_at": "zone-boundary point k = (0, 0, 0.5)", "distance_to_the_next_valence_band_eV": 0.09}, "structure": {"cell": {"a": 5.108, "b": 5.18, "c": 6.355, "alpha": 113.78, "beta": 108.56, "gamma": 97.23}, "sites": [["Na", "1a", 0, 0, 0], ["Na", "1a", 0.5787, 0.6959, 0.3248], ["Mo", "1a", 0.1957, 0.3461, 0.6518], ["F", "1a", 0.2108, 0.6474, -0.0228], ["F", "1a", 0.3162, 0.0143, 0.5071], ["F", "1a", 0.2808, 0.3916, 0.3824], ["F", "1a", 0.4099, 0.2622, 0.9238], ["F", "1a", 0.5622, 0.6225, 0.8032], ["F", "1a", 0.864, 0.0769, 0.3221], ["F", "1a", 0.9009, 0.1505, 0.7076], ["F", "1a", 0.9769, 0.5965, 0.5847]], "relaxed_in": "r²SCAN", "starting_structure": "a guess, made by putting other elements into another crystal's structure, and relaxing or resizing it with learned potentials"}, "ground_state": {"method": "r²SCAN", "program": "dft", "energy_above_hull_meV_per_atom": 0, "magnetic_order": "none"}, "notes_on_the_results": {"notes": ["Electrons, whose edge lies at the zone-boundary point k = (0, 0, 0.5): 6.36 mₑ at 10° from a, 10.1 at 18° from b and 60 at 3° from the normal to the ab plane, with a harmonic mean of 11.0. Their density-of-states mass, with all bands and valleys, is 9.62 mₑ. At the edge's own wavevector, the next band lies 1.92 eV higher. Among the states within 0.1 eV of the edge, that vertical distance falls to about 1.77 eV.", "Holes, whose edge lies at the zone-boundary point k = (0, 0, 0.5): 30.6 mₑ at 18° from c, 120 at 16° from [1−10] and 170 at 26° from the normal to the bc plane, with a harmonic mean of 64. Their density-of-states mass, with all bands and valleys, is 32.2 mₑ. At the edge's own wavevector, the next band lies 0.14 eV lower. Among the states within 0.1 eV of the edge, that vertical distance falls to about 0.09 eV.", "The remaining notes are on the crystal's structure and ground state.", "The crystal's relaxation moved far from the starting structure."], "on_the_method": {"known_error": "We have no test on bands as narrow as its electrons' and holes', whose masses depend strongly on the functional, and whose real carriers often hop as small polarons."}}, "run_times": {"this_property": ["r²SCAN single point with band energies, 4 runs (11 atoms, 80 k-points): from 10 s (bands at 143 k-points) to 17 s (bands at 320 k-points) on 16 vCPUs (AMD EPYC), summing to 56 s.", "BoltzTraP2, band interpolation and Boltzmann transport (11 atoms, 4 bands, 311 irreducible k-points): 6 s on 4 vCPUs (Intel Xeon).", "Together these used 15 vCPU-minutes."]}}